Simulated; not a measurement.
{"property": "ideal shear strength", "host": "TiB2", "host_structure": "AlB2-type", "load": "shear on (1 0 -1 0) along [-1 2 -1 0]", "series": ["Ideal strengths of AlB2-type TiB2", "The ideal strength of AlB2-type crystals in shear on (1 0 -1 0) along [-1 2 -1 0]"], "definition": "The crystal's (1 0 -1 0) planes, whose normal is z, are sheared evenly towards [-1 2 -1 0], which is x, with its atoms and the other five stresses relaxed. The ideal strength is the first peak of the true stress against the engineering strain, along a path that keeps the cell's periodicity and the symmetry that the load leaves. It is an upper bound for a crystal with no defects, and real ones usually fail far below it.", "method": "r²SCAN, PBEsol and RPBE each relaxed the crystal and followed its own path, in VASP 6.6.1 (a patched build), in a cell of 3 atoms with 8,000 k-points and Methfessel–Paxton smearing of 0.2 eV. All values are from plane waves to 600 eV and the PAW datasets Ti_sv_GW and B_GW. Stresses were corrected for the basis's Pulay stress. An optimiser of ours relaxed whatever the load's symmetry leaves free, until what was left should change the stress by about 1% or 0.02 GPa, though a point, even the peak, can be some 6% high where the crystal is about to give way. The highest point was then nudged, within that symmetry, and relaxed again more tightly. A fall of under 2% or 0.12 GPa isn't counted as a peak. The peak is the highest calculated point, so its strain can be off by half a step, and its stress can be about 2% low. The runs had no spin, and at the highest stress a start from parallel moments found no lower state. r²SCAN's path was tested near its highest stress, and further back if it was unstable there. The test took the phonons by finite displacements (Phonopy), at the 8 wavevectors of a supercell of 24 atoms with 288 k-points, and long waves in every direction from the elastic constants under that stress. It misses instabilities at other wavevectors, and any that has healed by that strain. Wavevectors are in the conventional cell's reciprocal vectors. There is no spin–orbit coupling, zero-point motion or temperature.", "known_errors": "On the cases calculated so far, the main method missed its check against published measurements, most of them taken from abstracts or at second hand: a crystal's lowest limit in shear differed from the stress at an indenter's first pop-in by 38% (1.9 GPa) at the median of 22 crystals, and was the higher in 12, and the order was right in 83% of the pairs whose measurements differ by over 30%. In a sample of cases, a finer k-mesh with less smearing moved most peaks by under 1%, but several metals' by up to 7%. Where a curve pauses, the mesh can also decide whether that pause counts as the first peak, and so change the value severalfold. Single points in a second code, our DFT code, on the same structures gave most peak stresses within 2%, and all over 1 GPa within 6%. A metal's first slope is less certain than its peak. ", "peak_stress_GPa": {"r2SCAN": 64.6, "PBEsol": 69.5, "RPBE": 60.3}, "agreement": "The methods span 9.2 GPa, or 14% of their mean size.", "strain_at_the_peak_percent": {"r2SCAN": 28.0, "PBEsol": 31.5, "RPBE": 28.0}, "how_the_path_ends": {"r2SCAN, PBEsol and RPBE": "The stress passes through a smooth peak."}, "earlier_instability": "In r²SCAN no tested phonon or long wave is clearly unstable at a strain of 28.0%, where the stress is 100% of its highest.", "peak_stress_over_modulus_under_this_load_r2SCAN": 0.211, "unstrained_crystal": {"space_group": "P6/mmm (191)", "conventional_cell_to_which_the_indices_refer": {"r2SCAN": {"a_ang": 3.025, "c_ang": 3.223, "gamma": 120.0}, "PBEsol": {"a_ang": 3.018, "c_ang": 3.186, "gamma": 120.0}, "RPBE": {"a_ang": 3.048, "c_ang": 3.247, "gamma": 120.0}}, "modulus_under_this_load_from_the_elastic_constants_r2SCAN_GPa": 306, "the_same_from_a_parabola_through_the_path's_first_three_points_r2SCAN_GPa": 306, "structure_r2SCAN": {"cell_ang": [[-1.512, 0.0, 2.619], [3.025, 0.0, 0.0], [0.0, 3.223, 0.0]], "atoms_ang": ["Ti 0.000 0.000 0.000", "B 1.512 1.611 0.873", "B 0.000 1.611 1.746"]}}, "path_r2SCAN": {"columns": ["strain_percent", "stress_GPa", "energy_meV_per_atom", "volume_change_percent", "strain_along_z_percent", "the_B–B_bond_that_stretches_most_ang"], "rows": ["0.0 | 0.0 | 0.0 | 0.0 | 0.0 | 1.746", "1.4 | 4.28 | 1.6 | 0.0 | 0.0 | 1.755", "3.5 | 10.7 | 9.9 | 0.1 | 0.1 | 1.768", "7.0 | 21.1 | 39.6 | 0.3 | 0.2 | 1.793", "10.5 | 31.1 | 88.3 | 0.7 | 0.5 | 1.819", "14.0 | 40.4 | 155.1 | 1.4 | 0.9 | 1.848", "17.5 | 48.7 | 238.3 | 2.2 | 1.5 | 1.88", "21.0 | 55.7 | 335.7 | 3.2 | 2.2 | 1.915", "24.5 | 61.4 | 444.7 | 4.4 | 3.0 | 1.956", "28.0 | 64.6 | 559.4 | 5.9 | 4.0 | 2.026", "29.8 | 64.4 | 614.8 | 7.0 | 4.7 | 2.095", "30.6 | 63.5 | 640.9 | 7.6 | 5.1 | 2.144", "31.5 | 60.9 | 663.1 | 8.4 | 5.6 | 2.221"]}, "tests_of_stability_r2SCAN": {"columns": ["strain_percent", "lowest_phonon", "stiffness_of_the_softest_long_wave_GPa"], "rows": ["28.0 | 4.42 THz at q = (0, 0.5, 0.5) | 29.8"]}, "path_PBEsol_strain_percent_and_stress_GPa": "0.0 0.0; 1.4 4.25; 3.5 10.6; 7.0 21.0; 10.5 31.0; 14.0 40.4; 17.5 48.9; 21.0 56.3; 24.5 62.5; 28.0 67.0; 31.5 69.5; 33.2 69.0; 34.1 64.9; 35.0 59.0", "path_RPBE_strain_percent_and_stress_GPa": "0.0 0.0; 1.4 3.95; 3.5 9.85; 7.0 19.5; 10.5 28.8; 14.0 37.4; 17.5 45.1; 21.0 51.7; 24.5 57.0; 28.0 60.3; 31.5 58.5; 32.4 55.8; 33.2 50.7; 35.0 43.1", "at_the_highest_stress_r2SCAN": {"space_group": "P2/m (10)", "stresses_xx_yy_zz_yz_xz_xy_GPa_tension_positive": [-0.05, 0.02, 0.0, 0.0, 64.6, 0.0], "bonds_in_the_cell_with_their_lengths_unstrained_and_here_ang": ["1 B–B: 1.75 to 2.03", "4 Ti–B: 2.38 to 2.56", "4 Ti–B: 2.38 to 2.51", "1 B–B: 1.75 to 1.81", "4 Ti–B: 2.38 to 2.24", "1 B–B: 1.75 to 1.62"], "structure": {"cell_ang": [[-0.794, 0.0, 2.725], [3.055, 0.0, 0.0], [0.0, 3.248, 0.0]], "atoms_ang": ["Ti 0.000 0.000 0.000", "B 1.773 1.624 0.871", "B 0.488 1.624 1.855"]}}, "run_times": ["r²SCAN relaxation of the crystal, in VASP (3 atoms): 252 s on 16 vCPUs (Intel Xeon).", "r²SCAN relaxations along the path, in VASP, 3 runs (3 atoms): 1,215 to 1,807 s each on 16 vCPUs (AMD EPYC, Intel Xeon).", "r²SCAN single point at the peak, and a trial of moments, in VASP (3 atoms): 496 s on 16 vCPUs (AMD EPYC).", "r²SCAN phonons and stiffness of the unstrained crystal, in VASP (24 atoms): 1,337 s on 32 vCPUs (AMD EPYC).", "r²SCAN phonons and stiffness of the strained crystal, in VASP (24 atoms): 3,723 s on 32 vCPUs (AMD EPYC).", "PBEsol relaxation of the crystal, in VASP (3 atoms): 46 s on 16 vCPUs (AMD EPYC).", "PBEsol relaxations along the path, in VASP, 3 runs (3 atoms): 264 to 1,536 s each on 16 vCPUs (AMD EPYC, Intel Xeon).", "RPBE relaxation of the crystal, in VASP (3 atoms): 54 s on 16 vCPUs (AMD EPYC).", "RPBE relaxations along the path, in VASP, 2 runs (3 atoms): 1,435 to 1,450 s each on 16 vCPUs (AMD EPYC)."]}